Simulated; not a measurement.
{"material": "Pnma YAlO₃(001) on Fdd2 Au₂O₃(010)", "family": "junctions of semiconductors and insulators", "design": {"substrate": "Au2O3", "film": "YAlO3", "fit": 1}, "method": "One abrupt interface between two stoichiometric slabs in vacuum, at 0 K, with the film strained to the substrate. Indices are on the axes of each space group's standard setting. Each crystal was relaxed beforehand in r²SCAN+rVV10 in VASP. The learned potential PET-MAD ranked its faces and endings, and with D3 chose the arrangement, and but for magnetic metals and some other magnets set the film's thinning and inner displacements and each slab's far face, which DFT holds as they are. r²SCAN+rVV10 in our DFT code (PAW, 480 eV, dipole correction) relaxed up to 6 Å on each side of the interface, and the same atoms of each slab alone, for up to three pairs of endings. The values are those of the pair with the highest work of separation less the cost of its two cuts, which is the potential's less what the bare slabs gain in DFT. Band edges are those of the unstrained bulk crystals in HSE06, plus any spin–orbit shift from r²SCAN in VASP, lined up by the atoms' potentials in each slab's middle, and followed to the interface along any field there.", "check_against_measurements": {"summary": "The valence offsets were compared with published measurements on 103 pairs, whatever face was measured, and the conduction offsets on 40, many of them derived from measured gaps. They were 0.91 and 0.93 eV off (root mean square). Half of the valence offsets were within 0.38 eV, but 19 missed by over 1 eV, and the worst by 3.9 eV. Sorted afterwards, those with a face that is said to be made neutral by a partly filled plane, or with a warning of a field, did no better than predicting no change, and those with a gap of over 6 eV were about 1.2 eV off. The work and the dipole are unchecked. About a fifth of the library was added after this comparison: most of its magnets, ordered alloys and semimetals, every crystal of over 24 atoms, and those with Pr, Nd or a noble gas.", "properties": {"valence offset": {"bar": "missed, with a mean error in a change of 0.92 eV, against a bar of 0.35 and 1.76 for predicting no change", "least_change_taken_as_resolved": "0.95 eV"}, "conduction offset": {"bar": "missed, with a mean error in a change of 0.70 eV, against a bar of 0.35 and 1.42 for predicting no change", "least_change_taken_as_resolved": "0.95 eV"}}}, "known_limit": "Our DFT code often warns that a k-mesh, which is shifted off Γ, lacks the crystal's symmetry. For 107 bulk crystals with that warning, the HSE06 gaps were within 0.1 eV of VASP's. Its effect on the slabs is untested.", "warnings": ["Nothing tests how far the two crystals would react in time, or whether this interface could be grown. Other faces, endings or oxygen contents can give very different values."], "caution": "Some of these results are doubtful; see the notes after them.", "substrate": {"formula": "Au2O3", "space_group": "Fdd2", "lattice_lengths_A": [10.542, 12.862, 3.847], "face": "(010)", "cells_in_the_ending": 1, "outer_planes_before_relaxing": "O, Au at 0.5 Å, O at 1.1 Å, Au at 1.6 Å", "on_the_relaxed_bare_face": "each element's outermost atom lies at a depth of 0.0 Å for O and 0.5 Å for Au", "hse06_gap_eV": 2.5, "r2scan_rvv10_gap_without_spin_orbit_coupling_eV": 1.28, "spin_orbit_coupling_included": true, "bare_ionisation_energy_eV": 7.57, "bare_electron_affinity_eV": 5.06}, "film": {"formula": "YAlO3", "space_group": "Pnma", "lattice_lengths_A": [5.308, 7.359, 5.168], "face": "(001)", "cells_in_the_ending": 1, "outer_planes_before_relaxing": "O₂, O at 0.6 Å, Y₂Al₂ at 1.1 Å, O at 1.5 Å", "on_the_relaxed_bare_face": "each element's outermost atom lies at a depth of 0.0 Å for O, 0.8 Å for Y and 1.0 Å for Al", "note": "The lattice lengths are the unstrained crystal's, and the bare levels the strained film's.", "hse06_gap_eV": 7.36, "r2scan_rvv10_gap_without_spin_orbit_coupling_eV": 6.24, "spin_orbit_coupling_included": true, "bare_ionisation_energy_eV": 7.5, "bare_electron_affinity_eV": 0.14}, "fit": "2 cells of YAlO₃(001) on 4 of Au₂O₃(010), with [010] along [001], in 81.1 Å² and 280 atoms; the film is strained by +4.5% and −0.7% in the plane and −1.3% along its normal", "values": {"valence_offset_eV": -0.21, "conduction_offset_eV": 4.65, "work_of_separation_J_per_m2": 2.5, "shortest_distance_across_A": 1.99, "interface_dipole_eV": -0.27, "alignment": "straddling (type I), with the lower conduction edge in Au₂O₃ and the higher valence edge in Au₂O₃"}, "standard_errors": {}, "definitions": {"valence_offset_eV": "The film's valence edge less the substrate's.", "conduction_offset_eV": "The film's conduction edge less the substrate's.", "work_of_separation_J_per_m2": "The energy to part the interface into two relaxed slabs, with the film still strained.", "shortest_distance_across_A": "The shortest distance between an atom of the substrate and one of the film.", "interface_dipole_eV": "How far joining raises the film's levels against the substrate's, from where a common vacuum level puts them."}, "search": ["the learned potential PET-MAD, with D3's dispersion, relaxed 48 placings of 2 pairs of endings, and has a work of separation of 2.73 J/m² for this one", "Au₂O₃ ends, before relaxing and in one cell of its face, in O, Au at 0.5 Å, O at 1.1 Å, Au at 1.6 Å", "YAlO₃ ends, before relaxing and in one cell of its face, in O₂, O at 0.6 Å, Y₂Al₂ at 1.1 Å, O at 1.5 Å"], "other_endings": ["in the same DFT with YAlO₃ ending in O, O at 0.5 Å, O at 1.1 Å, Y₂Al₂ at 1.5 Å (the cut goes through a plane of O₂, and leaves it partly filled, with O), which ranks 0.49 J/m² behind: valence offset −0.70 eV, conduction offset +4.15 eV, dipole −0.44 eV and work of separation 2.18 J/m², with a bare ionisation energy of 7.83 eV for YAlO₃ and O–Au nearest across (its joined cell's furthest atom, of O, moved 2.83 Å; less sure, for states deep in a bare slab's gap, a rearranged joined cell and a rearranged bare slab)"], "bonding": "shortest distance across 1.99 Å (O–Au, the film's atom first); contacts within 1.17 times their covalent radii and 0.7 Å of both atoms' shortest: O–Au 4.9 per nm² at 1.99–2.07 Å, Al–O 1.2 per nm² at 2.15 Å, Y–O 7.4 per nm² at 2.40–2.68 Å", "structure": {"cell_A": [[-7.694, 0.0, 0.0], [0.0, -10.542, 0.0], [0.0, 0.0, 53.76]], "symbols": "O Au O Au O O Au O Au O O Au O Au O O Au O Au O O Au O Au O O Au O Au O O Au O Au O O Au O Au O O Au O Au O O Au O Au O O Au O Au O O Au O Au O O Au O Au O O Au O Au O O Au O Au O O Au O Au O O Au O Au O O Au O Au O O Au O Au O O Au O Au O O Au O Au O O Au O Au O O Au O Au O O Au O Au O O Au O Au O O Au O Au O O Au O Au O O Au O Au O O O O Y Al Al Y O O O O O O Y Al Al Y O O O O O O Y Al Al Y O O O O O O Y Al Al Y O O O O O O Y Al Al Y O O O O O O Y Al Al Y O O O O O O Y Al Al Y O O O O O O Y Al Al Y O O O O O O Y Al Al Y O O O O O O Y Al Al Y O O O O O O Y Al Al Y O O O O O O Y Al Al Y O O O O O O Y Al Al Y O O O O O O Y Al Al Y O O O", "substrate_atoms": 140, "positions_from_the_learned_potential_A": [[-6.6, -2.61, 7.1], [-5.21, -3.88, 7.61], [-3.85, -5.28, 7.88], [-6.93, -1.42, 8.62], [-4.44, -2.82, 9.24], [-7.24, -0.18, 10.25], [-3.89, -4.04, 10.74], [-6.49, -2.64, 11.32], [-3.87, -1.23, 11.9], [-3.36, -5.08, 12.37], [-4.33, -2.44, 13.47], [-2.91, -3.87, 13.94], [-5.51, -5.27, 14.53], [-4.83, -1.4, 15.12], [-6.25, -2.83, 15.59], [-5.29, -0.19, 16.69], [-5.79, -4.04, 17.16], [-4.55, -2.64, 17.75], [-5.79, -1.23, 18.33], [-5.29, -5.08, 18.8], [-6.25, -2.44, 19.9], [-4.83, -3.87, 20.37], [-3.59, -5.27, 20.96], [-6.75, -1.4, 21.55], [-4.33, -2.83, 22.02], [-7.21, -0.19, 23.12], [-3.88, -4.04, 23.57], [-6.46, -2.65, 24.16], [-3.88, -1.22, 24.73], [-3.43, -5.11, 25.21], [-4.39, -2.46, 26.21], [-2.99, -3.88, 26.76], [-5.88, -5.39, 27.66], [-4.65, -1.5, 27.92], [-6.0, -2.97, 28.44], [-2.75, -2.61, 7.1], [-1.36, -3.88, 7.61], [-0.0, -5.28, 7.88], [-3.08, -1.42, 8.62], [-0.6, -2.82, 9.24], [-3.39, -0.18, 10.25], [-0.05, -4.04, 10.74], [-2.64, -2.64, 11.32], [-0.03, -1.23, 11.9], [-7.21, -5.08, 12.37], [-0.48, -2.44, 13.47], [-6.75, -3.87, 13.94], [-1.66, -5.27, 14.53], [-0.98, -1.4, 15.12], [-2.4, -2.83, 15.59], [-1.44, -0.19, 16.69], [-1.94, -4.04, 17.16], [-0.7, -2.64, 17.75], [-1.94, -1.23, 18.33], [-1.44, -5.08, 18.8], [-2.4, -2.44, 19.9], [-0.98, -3.87, 20.37], [-7.43, -5.27, 20.96], [-2.91, -1.4, 21.55], [-0.48, -2.83, 22.02], [-3.36, -0.19, 23.12], [-0.03, -4.04, 23.58], [-2.64, -2.63, 24.15], [-7.69, -1.23, 24.74], [-7.27, -5.09, 25.24], [-0.46, -2.45, 26.26], [-6.79, -3.89, 26.82], [-1.93, -5.32, 27.5], [-0.9, -1.5, 27.94], [-2.28, -2.92, 28.4], [-4.68, -7.88, 7.1], [-3.28, -9.15, 7.61], [-1.93, -0.0, 7.88], [-5.01, -6.69, 8.62], [-2.52, -8.09, 9.24], [-5.31, -5.45, 10.25], [-1.97, -9.31, 10.74], [-4.56, -7.91, 11.32], [-1.95, -6.51, 11.9], [-1.44, -10.35, 12.37], [-2.4, -7.71, 13.47], [-0.98, -9.14, 13.94], [-3.59, 0.0, 14.53], [-2.91, -6.67, 15.12], [-4.33, -8.1, 15.59], [-3.36, -5.46, 16.69], [-3.87, -9.31, 17.16], [-2.62, -7.91, 17.75], [-3.87, -6.51, 18.33], [-3.36, -10.35, 18.8], [-4.33, -7.71, 19.9], [-2.91, -9.14, 20.37], [-1.66, 0.0, 20.96], [-4.83, -6.67, 21.55], [-2.4, -8.1, 22.02], [-5.29, -5.46, 23.12], [-1.93, -9.3, 23.6], [-4.55, -7.89, 24.23], [-1.96, -6.52, 24.78], [-1.39, -10.33, 25.26], [-2.39, -7.77, 26.39], [-0.99, -9.23, 26.91], [-3.45, -0.03, 27.34], [-3.16, -6.77, 27.97], [-4.23, -8.33, 28.73], [-0.83, -7.88, 7.1], [-7.13, -9.15, 7.61], [-5.77, -0.0, 7.88], [-1.16, -6.69, 8.62], [-6.37, -8.09, 9.24], [-1.47, -5.45, 10.25], [-5.82, -9.31, 10.74], [-0.72, -7.91, 11.32], [-5.8, -6.51, 11.9], [-5.29, -10.35, 12.37], [-6.25, -7.71, 13.47], [-4.83, -9.14, 13.94], [-7.43, 0.0, 14.53], [-6.75, -6.67, 15.12], [-0.48, -8.1, 15.59], [-7.21, -5.46, 16.69], [-0.02, -9.31, 17.16], [-6.47, -7.91, 17.75], [-0.02, -6.51, 18.33], [-7.21, -10.35, 18.8], [-0.48, -7.71, 19.9], [-6.75, -9.14, 20.37], [-5.51, 0.0, 20.96], [-0.98, -6.67, 21.55], [-6.25, -8.1, 22.02], [-1.44, -5.46, 23.12], [-5.79, -9.28, 23.61], [-0.69, -7.9, 24.21], [-5.82, -6.51, 24.8], [-5.26, -10.31, 25.27], [-6.26, -7.76, 26.41], [-4.8, -9.18, 26.91], [-7.31, -0.04, 27.53], [-7.21, -6.81, 27.92], [-0.56, -8.38, 28.71], [-0.48, -3.62, 46.66], [-4.62, -3.62, 46.66], [-2.55, -2.04, 46.03], [-6.4, -4.65, 45.88], [-4.43, -2.11, 45.67], [-0.68, -2.11, 45.67], [-2.55, -4.33, 45.86], [-6.4, -7.04, 45.54], [-0.94, -5.71, 44.8], [-4.17, -5.71, 44.8], [-0.92, -3.04, 44.14], [-4.18, -3.04, 44.14], [-6.4, -4.47, 43.67], [-2.55, -6.97, 43.34], [-4.48, -4.63, 43.23], [-0.63, -4.63, 43.23], [-6.4, -2.23, 43.14], [-2.55, -4.76, 42.8], [-0.27, -6.16, 42.18], [-4.84, -6.16, 42.18], [-0.27, -3.54, 41.69], [-4.84, -3.55, 41.69], [-2.56, -2.11, 41.1], [-6.4, -4.89, 40.76], [-4.48, -1.99, 40.67], [-0.63, -1.99, 40.67], [-2.56, -4.36, 40.59], [-6.4, -7.15, 40.24], [-0.98, -5.72, 39.62], [-4.13, -5.72, 39.62], [-0.98, -3.09, 39.18], [-4.12, -3.08, 39.17], [-6.4, -4.51, 38.55], [-2.55, -7.0, 38.21], [-4.48, -4.63, 38.12], [-0.63, -4.62, 38.12], [-6.4, -2.25, 38.04], [-2.56, -4.74, 37.69], [-0.28, -6.16, 37.07], [-4.83, -6.17, 37.07], [-0.28, -3.53, 36.63], [-4.83, -3.53, 36.63], [-2.56, -2.11, 36.0], [-6.4, -4.89, 35.66], [-4.48, -1.99, 35.57], [-0.63, -1.99, 35.57], [-2.56, -4.36, 35.48], [-6.4, -7.15, 35.14], [-0.99, -5.71, 34.55], [-4.12, -5.71, 34.54], [-0.96, -3.13, 34.06], [-4.14, -3.13, 34.07], [-6.41, -4.54, 33.4], [-2.54, -7.01, 33.07], [-4.45, -4.66, 32.97], [-0.62, -4.69, 32.99], [-6.42, -2.27, 32.95], [-2.53, -4.75, 32.52], [-0.43, -6.31, 32.1], [-4.65, -6.28, 32.07], [-0.31, -3.65, 31.25], [-4.85, -3.61, 31.36], [-2.6, -2.22, 30.94], [-6.18, -4.77, 29.98], [-4.56, -1.9, 30.79], [-0.63, -1.89, 30.8], [-2.31, -4.42, 30.23], [-6.31, -7.22, 30.37], [-0.48, -5.82, 29.46], [-4.02, -5.77, 29.53], [-0.48, -8.89, 46.66], [-4.62, -8.89, 46.66], [-2.55, -7.31, 46.03], [-6.4, -9.92, 45.88], [-4.43, -7.38, 45.67], [-0.68, -7.38, 45.67], [-2.55, -9.6, 45.86], [-6.4, -1.77, 45.54], [-0.94, -0.44, 44.8], [-4.17, -0.44, 44.8], [-0.92, -8.31, 44.14], [-4.18, -8.32, 44.14], [-6.4, -9.74, 43.67], [-2.55, -1.7, 43.34], [-4.48, -9.9, 43.23], [-0.63, -9.9, 43.23], [-6.4, -7.5, 43.14], [-2.55, -10.03, 42.8], [-0.27, -0.89, 42.18], [-4.84, -0.89, 42.18], [-0.27, -8.82, 41.69], [-4.84, -8.82, 41.69], [-2.56, -7.38, 41.1], [-6.4, -10.16, 40.76], [-4.48, -7.26, 40.67], [-0.63, -7.26, 40.67], [-2.56, -9.63, 40.59], [-6.4, -1.87, 40.24], [-0.98, -0.45, 39.62], [-4.13, -0.45, 39.62], [-0.98, -8.36, 39.18], [-4.12, -8.35, 39.17], [-6.4, -9.78, 38.55], [-2.55, -1.73, 38.21], [-4.48, -9.9, 38.12], [-0.63, -9.89, 38.12], [-6.4, -7.52, 38.04], [-2.56, -10.01, 37.69], [-0.28, -0.89, 37.07], [-4.83, -0.9, 37.07], [-0.28, -8.8, 36.63], [-4.83, -8.8, 36.63], [-2.56, -7.38, 36.0], [-6.4, -10.16, 35.66], [-4.48, -7.26, 35.57], [-0.63, -7.26, 35.57], [-2.56, -9.63, 35.48], [-6.4, -1.87, 35.14], [-0.99, -0.4, 34.64], [-4.12, -0.41, 34.62], [-0.97, -8.37, 34.07], [-4.15, -8.36, 34.06], [-6.4, -9.79, 33.46], [-2.57, -1.69, 33.2], [-4.49, -9.91, 33.03], [-0.63, -9.91, 33.03], [-6.37, -7.55, 32.88], [-2.56, -9.98, 32.59], [-0.54, -1.05, 32.33], [-4.62, -1.04, 32.31], [-0.27, -8.96, 31.42], [-4.75, -8.97, 31.4], [-2.48, -7.53, 30.78], [-6.55, -9.93, 29.91], [-4.47, -7.3, 30.55], [-0.55, -7.3, 30.58], [-2.71, -9.71, 30.32], [-6.49, -1.58, 30.62], [-1.03, -0.52, 29.67], [-4.48, -0.51, 29.65]], "relaxed_positions_A": [[-6.6, -2.61, 7.1], [-5.21, -3.88, 7.61], [-3.85, -5.28, 7.88], [-6.93, -1.42, 8.62], [-4.44, -2.82, 9.24], [-7.24, -0.18, 10.25], [-3.89, -4.04, 10.74], [-6.49, -2.64, 11.32], [-3.87, -1.23, 11.9], [-3.36, -5.08, 12.37], [-4.33, -2.44, 13.47], [-2.91, -3.87, 13.94], [-5.51, -5.27, 14.53], [-4.83, -1.4, 15.12], [-6.25, -2.83, 15.59], [-5.29, -0.19, 16.69], [-5.79, -4.04, 17.16], [-4.55, -2.64, 17.75], [-5.79, -1.23, 18.33], [-5.29, -5.08, 18.8], [-6.25, -2.44, 19.9], [-4.83, -3.87, 20.37], [-3.59, -5.27, 20.96], [-6.75, -1.4, 21.55], [-4.33, -2.83, 22.02], [-7.21, -0.19, 23.12], [-3.88, -4.05, 23.57], [-6.48, -2.65, 24.14], [-3.88, -1.23, 24.72], [-3.43, -5.12, 25.19], [-4.39, -2.48, 26.19], [-2.97, -3.89, 26.73], [-5.86, -5.36, 27.65], [-4.67, -1.5, 27.89], [-6.05, -2.94, 28.43], [-2.75, -2.61, 7.1], [-1.36, -3.88, 7.61], [-0.0, -5.28, 7.88], [-3.08, -1.42, 8.62], [-0.6, -2.82, 9.24], [-3.39, -0.18, 10.25], [-0.05, -4.04, 10.74], [-2.64, -2.64, 11.32], [-0.03, -1.23, 11.9], [-7.21, -5.08, 12.37], [-0.48, -2.44, 13.47], [-6.75, -3.87, 13.94], [-1.66, -5.27, 14.53], [-0.98, -1.4, 15.12], [-2.4, -2.83, 15.59], [-1.44, -0.19, 16.69], [-1.94, -4.04, 17.16], [-0.7, -2.64, 17.75], [-1.94, -1.23, 18.33], [-1.44, -5.08, 18.8], [-2.4, -2.44, 19.9], [-0.98, -3.87, 20.37], [-7.43, -5.27, 20.96], [-2.91, -1.4, 21.55], [-0.48, -2.83, 22.02], [-3.36, -0.19, 23.12], [-0.03, -4.05, 23.58], [-2.65, -2.64, 24.13], [-7.7, -1.24, 24.73], [-7.26, -5.1, 25.23], [-0.47, -2.46, 26.23], [-6.78, -3.87, 26.81], [-1.9, -5.34, 27.36], [-0.92, -1.51, 27.92], [-2.3, -2.93, 28.37], [-4.68, -7.88, 7.1], [-3.28, -9.15, 7.61], [-1.93, -0.0, 7.88], [-5.01, -6.69, 8.62], [-2.52, -8.09, 9.24], [-5.31, -5.45, 10.25], [-1.97, -9.31, 10.74], [-4.56, -7.91, 11.32], [-1.95, -6.51, 11.9], [-1.44, -10.35, 12.37], [-2.4, -7.71, 13.47], [-0.98, -9.14, 13.94], [-3.59, 0.0, 14.53], [-2.91, -6.67, 15.12], [-4.33, -8.1, 15.59], [-3.36, -5.46, 16.69], [-3.87, -9.31, 17.16], [-2.62, -7.91, 17.75], [-3.87, -6.51, 18.33], [-3.36, -10.35, 18.8], [-4.33, -7.71, 19.9], [-2.91, -9.14, 20.37], [-1.66, 0.0, 20.96], [-4.83, -6.67, 21.55], [-2.4, -8.1, 22.02], [-5.29, -5.46, 23.12], [-1.93, -9.31, 23.59], [-4.57, -7.9, 24.21], [-1.96, -6.53, 24.77], [-1.39, -10.35, 25.23], [-2.39, -7.79, 26.36], [-1.0, -9.24, 26.88], [-3.49, -0.04, 27.29], [-3.13, -6.76, 27.93], [-4.2, -8.32, 28.67], [-0.83, -7.88, 7.1], [-7.13, -9.15, 7.61], [-5.77, -0.0, 7.88], [-1.16, -6.69, 8.62], [-6.37, -8.09, 9.24], [-1.47, -5.45, 10.25], [-5.82, -9.31, 10.74], [-0.72, -7.91, 11.32], [-5.8, -6.51, 11.9], [-5.29, -10.35, 12.37], [-6.25, -7.71, 13.47], [-4.83, -9.14, 13.94], [-7.43, 0.0, 14.53], [-6.75, -6.67, 15.12], [-0.48, -8.1, 15.59], [-7.21, -5.46, 16.69], [-0.02, -9.31, 17.16], [-6.47, -7.91, 17.75], [-0.02, -6.51, 18.33], [-7.21, -10.35, 18.8], [-0.48, -7.71, 19.9], [-6.75, -9.14, 20.37], [-5.51, 0.0, 20.96], [-0.98, -6.67, 21.55], [-6.25, -8.1, 22.02], [-1.44, -5.46, 23.12], [-5.79, -9.29, 23.61], [-0.7, -7.91, 24.19], [-5.81, -6.51, 24.79], [-5.27, -10.32, 25.25], [-6.24, -7.74, 26.39], [-4.81, -9.18, 26.89], [-7.35, -0.05, 27.48], [-7.18, -6.79, 27.91], [-0.54, -8.37, 28.64], [-0.49, -3.59, 46.66], [-4.63, -3.59, 46.66], [-2.56, -2.01, 46.03], [-6.41, -4.62, 45.88], [-4.43, -2.08, 45.67], [-0.68, -2.08, 45.67], [-2.56, -4.3, 45.86], [-6.41, -7.01, 45.54], [-0.94, -5.68, 44.8], [-4.18, -5.68, 44.8], [-0.93, -3.02, 44.14], [-4.19, -3.02, 44.14], [-6.4, -4.45, 43.67], [-2.56, -6.94, 43.34], [-4.49, -4.6, 43.23], [-0.63, -4.6, 43.23], [-6.41, -2.2, 43.15], [-2.56, -4.73, 42.8], [-0.28, -6.13, 42.18], [-4.84, -6.13, 42.18], [-0.27, -3.52, 41.69], [-4.84, -3.52, 41.69], [-2.56, -2.08, 41.1], [-6.4, -4.86, 40.76], [-4.48, -1.96, 40.67], [-0.64, -1.96, 40.68], [-2.56, -4.34, 40.59], [-6.4, -7.12, 40.25], [-0.99, -5.7, 39.62], [-4.13, -5.69, 39.62], [-0.99, -3.06, 39.18], [-4.13, -3.05, 39.18], [-6.4, -4.48, 38.55], [-2.56, -6.97, 38.21], [-4.48, -4.6, 38.12], [-0.64, -4.6, 38.12], [-6.4, -2.22, 38.04], [-2.56, -4.71, 37.69], [-0.28, -6.13, 37.07], [-4.83, -6.14, 37.07], [-0.28, -3.5, 36.63], [-4.83, -3.5, 36.63], [-2.56, -2.08, 36.0], [-6.4, -4.86, 35.66], [-4.48, -1.96, 35.57], [-0.64, -1.96, 35.57], [-2.56, -4.34, 35.49], [-6.4, -7.12, 35.14], [-0.99, -5.69, 34.54], [-4.12, -5.69, 34.52], [-0.95, -3.09, 34.05], [-4.16, -3.1, 34.05], [-6.41, -4.5, 33.37], [-2.55, -6.98, 33.09], [-4.46, -4.63, 32.97], [-0.62, -4.66, 32.99], [-6.43, -2.23, 32.97], [-2.54, -4.72, 32.52], [-0.43, -6.27, 32.08], [-4.66, -6.24, 32.03], [-0.32, -3.63, 31.23], [-4.8, -3.59, 31.3], [-2.6, -2.16, 30.92], [-6.21, -4.79, 30.02], [-4.58, -1.87, 30.77], [-0.63, -1.86, 30.79], [-2.37, -4.36, 30.3], [-6.31, -7.22, 30.33], [-0.5, -5.82, 29.43], [-3.99, -5.77, 29.48], [-0.49, -8.86, 46.66], [-4.63, -8.86, 46.66], [-2.56, -7.28, 46.03], [-6.41, -9.9, 45.88], [-4.43, -7.35, 45.67], [-0.68, -7.35, 45.67], [-2.56, -9.57, 45.86], [-6.41, -1.74, 45.54], [-0.94, -0.41, 44.8], [-4.18, -0.41, 44.8], [-0.93, -8.29, 44.14], [-4.19, -8.29, 44.14], [-6.4, -9.72, 43.67], [-2.56, -1.67, 43.34], [-4.49, -9.87, 43.23], [-0.63, -9.87, 43.23], [-6.41, -7.48, 43.15], [-2.56, -10.0, 42.8], [-0.28, -0.86, 42.18], [-4.84, -0.86, 42.18], [-0.27, -8.79, 41.69], [-4.84, -8.79, 41.69], [-2.56, -7.35, 41.1], [-6.4, -10.13, 40.76], [-4.48, -7.23, 40.67], [-0.64, -7.23, 40.68], [-2.56, -9.61, 40.59], [-6.4, -1.85, 40.25], [-0.99, -0.42, 39.62], [-4.13, -0.42, 39.62], [-0.99, -8.33, 39.18], [-4.13, -8.33, 39.18], [-6.4, -9.75, 38.55], [-2.56, -1.7, 38.21], [-4.48, -9.87, 38.12], [-0.64, -9.87, 38.12], [-6.4, -7.49, 38.04], [-2.56, -9.99, 37.69], [-0.28, -0.86, 37.07], [-4.83, -0.87, 37.07], [-0.28, -8.77, 36.63], [-4.83, -8.77, 36.63], [-2.56, -7.35, 36.0], [-6.4, -10.13, 35.66], [-4.48, -7.23, 35.57], [-0.64, -7.23, 35.57], [-2.56, -9.61, 35.49], [-6.4, -1.85, 35.14], [-0.99, -0.38, 34.62], [-4.13, -0.38, 34.61], [-0.96, -8.33, 34.05], [-4.17, -8.32, 34.04], [-6.41, -9.76, 33.43], [-2.57, -1.66, 33.2], [-4.5, -9.89, 33.04], [-0.63, -9.88, 33.04], [-6.37, -7.51, 32.91], [-2.57, -9.94, 32.6], [-0.55, -1.01, 32.3], [-4.62, -1.01, 32.28], [-0.29, -8.94, 31.38], [-4.76, -8.95, 31.37], [-2.49, -7.52, 30.78], [-6.55, -9.91, 29.92], [-4.47, -7.28, 30.53], [-0.57, -7.27, 30.58], [-2.71, -9.73, 30.39], [-6.49, -1.57, 30.6], [-1.02, -0.5, 29.63], [-4.49, -0.49, 29.61]], "largest_force_eV_per_A": 0.055}, "notes_on_the_results": {"warnings": ["Alone, the slab of Au₂O₃ has states deep in its gap, as a face that isn't fully reconstructed does. Its bare levels, the dipole and the work may therefore be far from a real surface's, and so may the line-up where the crystals hardly bond."]}, "run_times": ["structure search with the learned potential PET-MAD and D3 (280 atoms): 630 s on 16 vCPUs (Intel Xeon).", "r²SCAN+rVV10 potentials and edges of a bulk crystal in our DFT code, 2 runs (10 to 20 atoms): 10 to 11 s each on 16 vCPUs (AMD EPYC).", "HSE06 band edges of a bulk crystal in our DFT code, 2 runs (10 to 20 atoms): 8 to 13 s each on 16 vCPUs (AMD EPYC).", "r²SCAN+rVV10 relaxation of a slab in our DFT code, 5 runs (140 to 280 atoms): 64 to 1,726 s each on 16 vCPUs (AMD EPYC, Intel Xeon).", "r²SCAN+rVV10 single point of a slab in our DFT code, 5 runs (140 to 280 atoms): 104 to 557 s each on 16 vCPUs (AMD EPYC, Intel Xeon)."]}